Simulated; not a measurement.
{"material": "Pm-3m LaAlO₃(110) on P2₁3 RuSi(110)", "family": "junctions of semiconductors and insulators", "design": {"substrate": "RuSi", "film": "LaAlO3 Pm-3m", "fit": 1}, "method": "One abrupt interface between two stoichiometric slabs in vacuum, at 0 K, with the film strained to the substrate. Indices are on the axes of each space group's standard setting. Each crystal was relaxed beforehand in r²SCAN+rVV10 in VASP. The learned potential PET-MAD ranked its faces and endings, and with D3 chose the arrangement, and but for magnetic metals and some other magnets set the film's thinning and inner displacements and each slab's far face, which DFT holds as they are. r²SCAN+rVV10 in our DFT code (PAW, 480 eV, dipole correction) relaxed up to 6 Å on each side of the interface, and the same atoms of each slab alone, for up to three pairs of endings. The values are those of the pair with the highest work of separation less the cost of its two cuts, which is the potential's less what the bare slabs gain in DFT. Band edges are those of the unstrained bulk crystals in HSE06, plus any spin–orbit shift from r²SCAN in VASP, lined up by the atoms' potentials in each slab's middle, and followed to the interface along any field there.", "check_against_measurements": {"summary": "The valence offsets were compared with published measurements on 103 pairs, whatever face was measured, and the conduction offsets on 40, many of them derived from measured gaps. They were 0.91 and 0.93 eV off (root mean square). Half of the valence offsets were within 0.38 eV, but 19 missed by over 1 eV, and the worst by 3.9 eV. Sorted afterwards, those with a face that is said to be made neutral by a partly filled plane, or with a warning of a field, did no better than predicting no change, and those with a gap of over 6 eV were about 1.2 eV off. The work and the dipole are unchecked. About a fifth of the library was added after this comparison: most of its magnets, ordered alloys and semimetals, every crystal of over 24 atoms, and those with Pr, Nd or a noble gas.", "properties": {"valence offset": {"bar": "missed, with a mean error in a change of 0.92 eV, against a bar of 0.35 and 1.76 for predicting no change", "least_change_taken_as_resolved": "0.95 eV"}, "conduction offset": {"bar": "missed, with a mean error in a change of 0.70 eV, against a bar of 0.35 and 1.42 for predicting no change", "least_change_taken_as_resolved": "0.95 eV"}}}, "warnings": ["Nothing tests how far the two crystals would react in time, or whether this interface could be grown. Other faces, endings or oxygen contents can give very different values."], "caution": "Some of these results are doubtful; see the notes after them.", "substrate": {"formula": "RuSi", "space_group": "P2_13", "lattice_lengths_A": [4.701, 4.701, 4.701], "face": "(110)", "cells_in_the_ending": 1, "outer_planes_before_relaxing": "Si, RuSi at 0.6 Å, Ru₂ at 1.4 Å, RuSi at 2.2 Å", "on_the_relaxed_bare_face": "each element's outermost atom lies at a depth of 0.0 Å for Si and 0.5 Å for Ru", "hse06_gap_eV": 0.7, "r2scan_rvv10_gap_without_spin_orbit_coupling_eV": 0.3, "spin_orbit_coupling_included": true, "bare_ionisation_energy_eV": 5.52, "bare_electron_affinity_eV": 4.82}, "film": {"formula": "LaAlO3", "space_group": "Pm-3m", "lattice_lengths_A": [3.775, 3.775, 3.775], "face": "(110)", "cells_in_the_ending": 1, "outer_planes_before_relaxing": "O, LaAlO at 1.3 Å, O₂ at 2.7 Å (the cut goes through a plane of O₂, and leaves it partly filled, with O)", "on_the_relaxed_bare_face": "each element's outermost atom lies at a depth of 0.0 Å for O, 0.9 Å for Al and 1.0 Å for La", "note": "The lattice lengths are the unstrained crystal's, and the bare levels the strained film's.", "hse06_gap_eV": 4.87, "r2scan_rvv10_gap_without_spin_orbit_coupling_eV": 4.0, "spin_orbit_coupling_included": true, "bare_ionisation_energy_eV": 7.59, "bare_electron_affinity_eV": 2.72}, "fit": "3 cells of LaAlO₃(110) on 2 of RuSi(110), with [1-11] along [1-10], in 62.5 Å² and 217 atoms; the film is strained by +1.7% and +1.7% in the plane and −0.7% along its normal", "values": {"valence_offset_eV": -3.65, "conduction_offset_eV": 0.52, "work_of_separation_J_per_m2": 1.75, "shortest_distance_across_A": 1.67, "interface_dipole_eV": -1.59, "alignment": "straddling (type I), with the lower conduction edge in RuSi and the higher valence edge in RuSi"}, "standard_errors": {}, "definitions": {"valence_offset_eV": "The film's valence edge less the substrate's.", "conduction_offset_eV": "The film's conduction edge less the substrate's.", "work_of_separation_J_per_m2": "The energy to part the interface into two relaxed slabs, with the film still strained.", "shortest_distance_across_A": "The shortest distance between an atom of the substrate and one of the film.", "interface_dipole_eV": "How far joining raises the film's levels against the substrate's, from where a common vacuum level puts them."}, "search": ["the learned potential PET-MAD, with D3's dispersion, relaxed 32 placings, and has a work of separation of 1.85 J/m² for this one", "RuSi ends, before relaxing and in one cell of its face, in Si, RuSi at 0.6 Å, Ru₂ at 1.4 Å, RuSi at 2.2 Å", "LaAlO₃ ends, before relaxing and in one cell of its face, in O, LaAlO at 1.3 Å, O₂ at 2.7 Å (the cut goes through a plane of O₂, and leaves it partly filled, with O)"], "other_endings": [], "bonding": "shortest distance across 1.67 Å (O–Si, the film's atom first); contacts within 1.17 times their covalent radii and 0.7 Å of both atoms' shortest: O–Si 4.8 per nm² at 1.67–1.74 Å, La–Ru 3.2 per nm² at 3.32–3.44 Å", "structure": {"cell_A": [[0.0, 6.648, 0.0], [-9.402, 0.0, 0.0], [0.0, 0.0, 56.0]], "symbols": "Si Ru Si Ru Ru Ru Si Si Si Ru Si Ru Ru Ru Si Si Si Ru Si Ru Ru Ru Si Si Si Ru Si Ru Ru Ru Si Si Si Ru Si Ru Ru Ru Si Si Si Ru Si Ru Ru Ru Si Si Si Ru Si Ru Ru Ru Si Si Si Ru Si Ru Ru Ru Si Si Si Ru Si Ru Ru Ru Si Si Si Ru Si Ru Ru Ru Si Si Si Ru Si Ru Ru Ru Si Si Si Ru Si Ru Ru Ru Si Si Si Ru Si Ru Ru Ru Si Si Si Ru Si Ru Ru Ru Si Si O La Al O O O La Al O O O La Al O O O La Al O O O La Al O O O La Al O O O La Al O O O La Al O O O La Al O O O La Al O O O La Al O O O La Al O O O La Al O O O La Al O O O La Al O O O La Al O O O La Al O O O La Al O O O La Al O O O La Al O O O La Al O O", "substrate_atoms": 112, "positions_from_the_learned_potential_A": [[-1.86, 3.23, 7.12], [-4.18, 2.63, 7.65], [-2.81, 0.64, 7.8], [-0.48, 0.1, 8.39], [-2.8, 5.0, 8.52], [-1.78, 2.42, 9.33], [-0.39, 4.45, 9.06], [-4.26, 1.73, 9.86], [-1.91, 6.61, 10.31], [-4.16, 5.86, 10.91], [-2.75, 3.95, 10.9], [-0.56, 3.34, 11.72], [-2.9, 1.66, 11.79], [-1.79, 5.78, 12.56], [-0.41, 1.08, 12.56], [-4.29, 4.99, 13.15], [-1.94, 3.32, 13.64], [-4.14, 2.53, 14.23], [-2.76, 0.58, 14.23], [-0.56, 0.0, 15.03], [-2.92, 4.99, 15.09], [-1.79, 2.46, 15.89], [-0.41, 4.4, 15.89], [-4.29, 1.66, 16.47], [-1.94, 0.0, 16.97], [-4.14, 5.85, 17.55], [-2.76, 3.91, 17.55], [-0.56, 3.32, 18.35], [-2.92, 1.66, 18.41], [-1.79, 5.78, 19.21], [-0.41, 1.08, 19.21], [-4.29, 4.99, 19.8], [-1.94, 3.32, 20.29], [-4.14, 2.53, 20.88], [-2.76, 0.58, 20.88], [-0.56, 0.0, 21.67], [-2.92, 4.99, 21.74], [-1.79, 2.46, 22.54], [-0.41, 4.4, 22.54], [-4.29, 1.66, 23.12], [-1.94, 0.0, 23.62], [-4.14, 5.85, 24.2], [-2.76, 3.91, 24.2], [-0.53, 3.32, 24.99], [-2.91, 1.66, 25.08], [-1.83, 5.72, 25.78], [-0.4, 1.06, 25.82], [-4.27, 5.03, 26.48], [-1.89, 3.37, 26.93], [-4.08, 2.6, 27.53], [-2.78, 0.57, 27.52], [-0.54, 0.06, 28.02], [-2.85, 4.98, 28.42], [-1.64, 2.55, 29.13], [-0.51, 4.66, 29.26], [-4.23, 1.53, 29.55], [-6.56, 3.23, 7.12], [-8.88, 2.63, 7.65], [-7.51, 0.64, 7.8], [-5.18, 0.1, 8.39], [-7.5, 5.0, 8.52], [-6.48, 2.42, 9.33], [-5.09, 4.45, 9.06], [-8.96, 1.73, 9.86], [-6.61, 6.61, 10.31], [-8.86, 5.86, 10.91], [-7.45, 3.95, 10.9], [-5.26, 3.34, 11.72], [-7.6, 1.66, 11.79], [-6.49, 5.78, 12.56], [-5.11, 1.08, 12.56], [-8.99, 4.99, 13.15], [-6.64, 3.32, 13.64], [-8.84, 2.53, 14.23], [-7.46, 0.58, 14.23], [-5.27, 0.0, 15.03], [-7.62, 4.99, 15.09], [-6.49, 2.46, 15.89], [-5.11, 4.4, 15.89], [-8.99, 1.66, 16.47], [-6.64, 0.0, 16.97], [-8.84, 5.85, 17.55], [-7.46, 3.91, 17.55], [-5.27, 3.32, 18.35], [-7.62, 1.66, 18.41], [-6.49, 5.78, 19.21], [-5.11, 1.08, 19.21], [-8.99, 4.99, 19.8], [-6.64, 3.32, 20.29], [-8.84, 2.53, 20.88], [-7.46, 0.58, 20.88], [-5.27, 0.0, 21.67], [-7.62, 4.99, 21.74], [-6.49, 2.46, 22.54], [-5.11, 4.4, 22.54], [-8.99, 1.66, 23.12], [-6.64, 0.0, 23.62], [-8.84, 5.85, 24.2], [-7.46, 3.91, 24.2], [-5.25, 3.32, 25.01], [-7.61, 1.66, 25.06], [-6.5, 5.76, 25.82], [-5.1, 1.07, 25.88], [-8.96, 5.0, 26.46], [-6.53, 3.34, 27.01], [-8.72, 2.58, 27.51], [-7.43, 0.58, 27.56], [-5.24, 0.02, 28.19], [-7.57, 4.96, 28.39], [-6.37, 2.51, 29.29], [-5.11, 4.54, 29.28], [-9.02, 1.45, 29.51], [-6.64, 2.86, 48.88], [-8.76, 3.18, 47.93], [-5.77, 4.08, 47.8], [-7.19, 5.4, 47.93], [-4.85, 5.39, 46.74], [-6.39, 3.21, 46.35], [-7.23, 5.34, 45.21], [-7.25, 2.0, 45.23], [-8.83, 3.08, 45.24], [-6.51, 3.03, 43.82], [-4.93, 5.27, 43.97], [-5.68, 0.89, 42.58], [-5.68, 4.21, 42.58], [-7.25, 5.32, 42.58], [-4.9, 5.32, 41.25], [-6.46, 3.1, 41.25], [-7.25, 5.32, 39.93], [-4.11, 6.43, 39.93], [-5.68, 0.89, 39.93], [-6.46, 3.1, 38.6], [-4.9, 5.32, 38.6], [-5.68, 0.89, 37.28], [-5.68, 4.21, 37.28], [-7.25, 5.32, 37.28], [-4.91, 5.28, 35.88], [-6.45, 3.1, 35.91], [-7.28, 5.36, 34.66], [-4.1, 6.44, 34.62], [-5.69, 0.88, 34.63], [-6.46, 3.03, 33.17], [-4.84, 5.46, 33.09], [-5.81, 0.81, 32.03], [-5.65, 4.16, 31.97], [-7.2, 5.33, 32.04], [-8.06, 1.11, 30.84], [-3.5, 0.64, 48.88], [-5.63, 0.96, 47.93], [-2.63, 1.87, 47.8], [-4.05, 3.19, 47.93], [-1.71, 3.17, 46.74], [-3.26, 0.99, 46.35], [-4.09, 3.13, 45.21], [-4.11, 6.43, 45.23], [-5.69, 0.87, 45.24], [-3.38, 0.82, 43.82], [-1.8, 3.05, 43.97], [-2.55, 5.32, 42.58], [-2.55, 1.99, 42.58], [-4.11, 3.1, 42.58], [-1.76, 3.1, 41.25], [-3.33, 0.89, 41.25], [-4.11, 3.1, 39.93], [-0.98, 4.21, 39.93], [-2.55, 5.32, 39.93], [-3.33, 0.89, 38.6], [-1.76, 3.1, 38.6], [-2.55, 5.32, 37.28], [-2.55, 1.99, 37.28], [-4.11, 3.1, 37.28], [-1.8, 3.07, 35.86], [-3.35, 0.84, 36.0], [-4.12, 3.1, 34.67], [-0.98, 4.23, 34.6], [-2.55, 5.31, 34.58], [-3.31, 1.0, 33.45], [-1.62, 3.23, 33.09], [-2.56, 5.36, 31.83], [-2.55, 1.99, 32.13], [-3.99, 3.25, 32.13], [-3.37, 0.99, 30.86], [-0.37, 5.07, 48.88], [-2.49, 5.4, 47.93], [-8.9, 6.3, 47.8], [-0.92, 0.97, 47.93], [-7.98, 0.96, 46.74], [-0.12, 5.43, 46.35], [-0.96, 0.91, 45.21], [-0.98, 4.21, 45.23], [-2.56, 5.3, 45.24], [-0.25, 5.25, 43.82], [-8.07, 0.84, 43.97], [-8.81, 3.1, 42.58], [-8.81, 6.43, 42.58], [-0.98, 0.89, 42.58], [-8.03, 0.89, 41.25], [-0.2, 5.32, 41.25], [-0.98, 0.89, 39.93], [-7.25, 1.99, 39.93], [-8.81, 3.1, 39.93], [-0.2, 5.32, 38.6], [-8.03, 0.89, 38.6], [-8.81, 3.1, 37.28], [-8.81, 6.43, 37.28], [-0.98, 0.89, 37.28], [-8.03, 0.88, 35.96], [-0.22, 5.3, 35.98], [-0.97, 0.84, 34.66], [-7.25, 1.98, 34.64], [-8.79, 3.1, 34.62], [-0.11, 5.36, 33.41], [-8.0, 0.86, 33.35], [-8.79, 3.2, 32.03], [-8.85, 6.43, 32.03], [-1.02, 0.86, 32.15], [-0.26, 5.17, 30.88]], "relaxed_positions_A": [[-1.86, 3.23, 7.12], [-4.18, 2.63, 7.65], [-2.81, 0.64, 7.8], [-0.48, 0.1, 8.39], [-2.8, 5.0, 8.52], [-1.78, 2.42, 9.33], [-0.39, 4.45, 9.06], [-4.26, 1.73, 9.86], [-1.91, 6.61, 10.31], [-4.16, 5.86, 10.91], [-2.75, 3.95, 10.9], [-0.56, 3.34, 11.72], [-2.9, 1.66, 11.79], [-1.79, 5.78, 12.56], [-0.41, 1.08, 12.56], [-4.29, 4.99, 13.15], [-1.94, 3.32, 13.64], [-4.14, 2.53, 14.23], [-2.76, 0.58, 14.23], [-0.56, 0.0, 15.03], [-2.92, 4.99, 15.09], [-1.79, 2.46, 15.89], [-0.41, 4.4, 15.89], [-4.29, 1.66, 16.47], [-1.94, 0.0, 16.97], [-4.14, 5.85, 17.55], [-2.76, 3.91, 17.55], [-0.56, 3.32, 18.35], [-2.92, 1.66, 18.41], [-1.79, 5.78, 19.21], [-0.41, 1.08, 19.21], [-4.29, 4.99, 19.8], [-1.94, 3.32, 20.29], [-4.14, 2.53, 20.88], [-2.76, 0.58, 20.88], [-0.56, 0.0, 21.67], [-2.92, 4.99, 21.74], [-1.79, 2.46, 22.54], [-0.41, 4.4, 22.54], [-4.29, 1.66, 23.12], [-1.94, 0.0, 23.62], [-4.14, 5.85, 24.2], [-2.76, 3.91, 24.2], [-0.55, 3.31, 25.0], [-2.91, 1.66, 25.06], [-1.82, 5.74, 25.78], [-0.38, 1.05, 25.85], [-4.26, 5.03, 26.48], [-1.87, 3.4, 26.95], [-4.05, 2.58, 27.52], [-2.78, 0.56, 27.54], [-0.53, -0.0, 28.07], [-2.87, 4.97, 28.42], [-1.64, 2.54, 29.13], [-0.51, 4.62, 29.33], [-4.23, 1.57, 29.56], [-6.56, 3.23, 7.12], [-8.88, 2.63, 7.65], [-7.51, 0.64, 7.8], [-5.18, 0.1, 8.39], [-7.5, 5.0, 8.52], [-6.48, 2.42, 9.33], [-5.09, 4.45, 9.06], [-8.96, 1.73, 9.86], [-6.61, 6.61, 10.31], [-8.86, 5.86, 10.91], [-7.45, 3.95, 10.9], [-5.26, 3.34, 11.72], [-7.6, 1.66, 11.79], [-6.49, 5.78, 12.56], [-5.11, 1.08, 12.56], [-8.99, 4.99, 13.15], [-6.64, 3.32, 13.64], [-8.84, 2.53, 14.23], [-7.46, 0.58, 14.23], [-5.27, 0.0, 15.03], [-7.62, 4.99, 15.09], [-6.49, 2.46, 15.89], [-5.11, 4.4, 15.89], [-8.99, 1.66, 16.47], [-6.64, 0.0, 16.97], [-8.84, 5.85, 17.55], [-7.46, 3.91, 17.55], [-5.27, 3.32, 18.35], [-7.62, 1.66, 18.41], [-6.49, 5.78, 19.21], [-5.11, 1.08, 19.21], [-8.99, 4.99, 19.8], [-6.64, 3.32, 20.29], [-8.84, 2.53, 20.88], [-7.46, 0.58, 20.88], [-5.27, 0.0, 21.67], [-7.62, 4.99, 21.74], [-6.49, 2.46, 22.54], [-5.11, 4.4, 22.54], [-8.99, 1.66, 23.12], [-6.64, 0.0, 23.62], [-8.84, 5.85, 24.2], [-7.46, 3.91, 24.2], [-5.25, 3.32, 25.01], [-7.6, 1.66, 25.06], [-6.51, 5.76, 25.81], [-5.1, 1.06, 25.88], [-8.96, 5.0, 26.47], [-6.55, 3.39, 26.98], [-8.7, 2.55, 27.52], [-7.45, 0.56, 27.56], [-5.23, 0.03, 28.19], [-7.57, 4.96, 28.41], [-6.33, 2.55, 29.25], [-5.11, 4.56, 29.33], [-9.03, 1.42, 29.53], [-6.62, 2.88, 48.93], [-8.75, 3.2, 47.99], [-5.76, 4.11, 47.86], [-7.17, 5.42, 47.98], [-4.84, 5.41, 46.79], [-6.38, 3.23, 46.41], [-7.21, 5.37, 45.27], [-7.24, 2.02, 45.29], [-8.82, 3.11, 45.29], [-6.5, 3.06, 43.87], [-4.92, 5.29, 44.03], [-5.67, 0.91, 42.63], [-5.67, 4.23, 42.63], [-7.24, 5.34, 42.63], [-4.88, 5.34, 41.31], [-6.45, 3.12, 41.31], [-7.24, 5.34, 39.98], [-4.1, 6.45, 39.98], [-5.67, 0.91, 39.98], [-6.45, 3.12, 38.66], [-4.88, 5.34, 38.66], [-5.67, 0.91, 37.33], [-5.67, 4.23, 37.33], [-7.24, 5.34, 37.33], [-4.9, 5.31, 35.94], [-6.44, 3.13, 35.97], [-7.25, 5.37, 34.69], [-4.09, 6.47, 34.67], [-5.68, 0.9, 34.71], [-6.44, 3.07, 33.23], [-4.84, 5.48, 33.18], [-5.81, 0.83, 32.04], [-5.62, 4.21, 32.03], [-7.18, 5.35, 32.1], [-8.09, 1.1, 30.88], [-3.49, 0.66, 48.93], [-5.61, 0.99, 47.99], [-2.62, 1.89, 47.86], [-4.04, 3.21, 47.98], [-1.7, 3.2, 46.79], [-3.24, 1.02, 46.41], [-4.08, 3.15, 45.27], [-4.1, 6.45, 45.29], [-5.68, 0.89, 45.29], [-3.37, 0.84, 43.87], [-1.79, 3.07, 44.03], [-2.53, 5.34, 42.63], [-2.53, 2.02, 42.63], [-4.1, 3.12, 42.63], [-1.75, 3.12, 41.31], [-3.32, 0.91, 41.31], [-4.1, 3.12, 39.98], [-0.97, 4.23, 39.98], [-2.53, 5.34, 39.98], [-3.32, 0.91, 38.66], [-1.75, 3.12, 38.66], [-2.53, 5.34, 37.33], [-2.53, 2.02, 37.33], [-4.1, 3.12, 37.33], [-1.79, 3.09, 35.93], [-3.35, 0.86, 36.07], [-4.1, 3.15, 34.69], [-0.97, 4.26, 34.66], [-2.54, 5.34, 34.65], [-3.31, 1.04, 33.51], [-1.62, 3.24, 33.17], [-2.54, 5.38, 31.81], [-2.56, 2.01, 32.18], [-3.99, 3.28, 32.18], [-3.39, 1.03, 30.9], [-0.36, 5.1, 48.93], [-2.48, 5.42, 47.99], [-8.89, 6.32, 47.86], [-0.91, 0.99, 47.98], [-7.97, 0.98, 46.79], [-0.11, 5.45, 46.41], [-0.95, 0.93, 45.27], [-0.97, 4.24, 45.29], [-2.55, 5.32, 45.29], [-0.23, 5.27, 43.87], [-8.06, 0.86, 44.03], [-8.8, 3.12, 42.63], [-8.8, 6.45, 42.63], [-0.97, 0.91, 42.63], [-8.02, 0.91, 41.31], [-0.18, 5.34, 41.31], [-0.97, 0.91, 39.98], [-7.24, 2.02, 39.98], [-8.8, 3.12, 39.98], [-0.18, 5.34, 38.66], [-8.02, 0.91, 38.66], [-8.8, 3.12, 37.33], [-8.8, 6.45, 37.33], [-0.97, 0.91, 37.33], [-8.02, 0.9, 36.02], [-0.21, 5.31, 36.05], [-0.96, 0.87, 34.69], [-7.24, 2.0, 34.69], [-8.78, 3.12, 34.69], [-0.09, 5.39, 33.47], [-8.0, 0.89, 33.4], [-8.78, 3.19, 32.1], [-8.84, 6.44, 32.08], [-1.03, 0.87, 32.2], [-0.23, 5.14, 30.96]], "largest_force_eV_per_A": 0.06}, "notes_on_the_results": {"warnings": ["Alone, the slab of RuSi has states deep in its gap, as a face that isn't fully reconstructed does. Its bare levels, the dipole and the work may therefore be far from a real surface's, and so may the line-up where the crystals hardly bond.", "LaAlO₃'s bare levels, and so the dipole, are those of its partly filled plane, and may be far from a real surface's. So may the line-up, where the crystals hardly bond.", "The joined cell has next to no gap in r²SCAN, so the offsets depend on how the states there are filled.", "The joined cell has rearranged, moving an atom of O in LaAlO₃ by 2.6 Å, and another search could end elsewhere.", "Alone, the slab of LaAlO₃ has rearranged, moving an atom of O by 2.4 Å, much as in the joined cell. Its bare levels are that slab's, and the work is measured against it."]}, "run_times": ["structure search with the learned potential PET-MAD and D3 (217 atoms): 490 s on 16 vCPUs (AMD EPYC).", "r²SCAN+rVV10 potentials and edges of a bulk crystal in our DFT code, 2 runs (5 to 8 atoms): 4 to 6 s each on 16 vCPUs (AMD EPYC).", "HSE06 band edges of a bulk crystal in our DFT code, 2 runs (5 to 8 atoms): 5 to 9 s each on 16 vCPUs (AMD EPYC).", "r²SCAN+rVV10 relaxation of a slab in our DFT code, 3 runs (105 to 217 atoms): 88 to 2,224 s each on 16 vCPUs (AMD EPYC, Intel Xeon).", "r²SCAN+rVV10 single point of a slab in our DFT code, 3 runs (105 to 217 atoms): 48 to 262 s each on 16 vCPUs (AMD EPYC, Intel Xeon)."]}